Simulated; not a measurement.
{"material": "P6₃mc AlN(0001)A on P6₃/mmc MoS₂(0001)", "family": "junctions of semiconductors and insulators", "design": {"substrate": "MoS2", "film": "AlN", "fit": 1}, "method": "One abrupt interface between two stoichiometric slabs in vacuum, at 0 K, with the film strained to the substrate. Indices are on the axes of each space group's standard setting. Each crystal was relaxed beforehand in r²SCAN+rVV10 in VASP. The learned potential PET-MAD ranked its faces and endings, and with D3 chose the arrangement, and but for magnetic metals and some other magnets set the film's thinning and inner displacements and each slab's far face, which DFT holds as they are. r²SCAN+rVV10 in our DFT code (PAW, 480 eV, dipole correction) relaxed up to 6 Å on each side of the interface, and the same atoms of each slab alone, for up to three pairs of endings. The values are those of the pair with the highest work of separation less the cost of its two cuts, which is the potential's less what the bare slabs gain in DFT. Band edges are those of the unstrained bulk crystals in HSE06, plus any spin–orbit shift from r²SCAN in VASP, lined up by the atoms' potentials in each slab's middle, and followed to the interface along any field there.", "check_against_measurements": {"summary": "The valence offsets were compared with published measurements on 103 pairs, whatever face was measured, and the conduction offsets on 40, many of them derived from measured gaps. They were 0.91 and 0.93 eV off (root mean square). Half of the valence offsets were within 0.38 eV, but 19 missed by over 1 eV, and the worst by 3.9 eV. Sorted afterwards, those with a face that is said to be made neutral by a partly filled plane, or with a warning of a field, did no better than predicting no change, and those with a gap of over 6 eV were about 1.2 eV off. The work and the dipole are unchecked. About a fifth of the library was added after this comparison: most of its magnets, ordered alloys and semimetals, every crystal of over 24 atoms, and those with Pr, Nd or a noble gas.", "properties": {"valence offset": {"bar": "missed, with a mean error in a change of 0.92 eV, against a bar of 0.35 and 1.76 for predicting no change", "least_change_taken_as_resolved": "0.95 eV"}, "conduction offset": {"bar": "missed, with a mean error in a change of 0.70 eV, against a bar of 0.35 and 1.42 for predicting no change", "least_change_taken_as_resolved": "0.95 eV"}}}, "warnings": ["Nothing tests how far the two crystals would react in time, or whether this interface could be grown. Other faces, endings or oxygen contents can give very different values."], "caution": "Some of these results are doubtful; see the notes after them.", "substrate": {"formula": "MoS2", "space_group": "P6_3/mmc", "lattice_lengths_A": [3.175, 3.175, 12.402], "face": "(0001)", "cells_in_the_ending": 1, "outer_planes_before_relaxing": "S, Mo at 1.6 Å", "on_the_relaxed_bare_face": "each element's outermost atom lies at a depth of 0.0 Å for S and 1.6 Å for Mo", "hse06_gap_eV": 1.45, "r2scan_rvv10_gap_without_spin_orbit_coupling_eV": 1.01, "spin_orbit_coupling_included": true, "bare_ionisation_energy_eV": 5.73, "bare_electron_affinity_eV": 4.29}, "film": {"formula": "AlN", "space_group": "P6_3mc", "lattice_lengths_A": [3.102, 3.102, 4.972], "face": "(0001)A", "cells_in_the_ending": 4, "outer_planes_before_relaxing": "Al₃, N₄ at 0.6 Å, Al₄ at 2.5 Å", "on_the_relaxed_bare_face": "each element's outermost atom lies at a depth of 0.0 Å for Al and 0.2 Å for N", "note": "The lattice lengths are the unstrained crystal's, and the bare levels the strained film's.", "hse06_gap_eV": 5.64, "r2scan_rvv10_gap_without_spin_orbit_coupling_eV": 4.88, "spin_orbit_coupling_included": false, "bare_ionisation_energy_eV": 6.29, "bare_electron_affinity_eV": 0.64}, "fit": "4 cells of AlN(0001)A on 4 of MoS₂(0001), with [1-210] along [11-20], in 34.9 Å² and 120 atoms; the film is strained by +2.4% and +2.4% in the plane and −1.5% along its normal", "values": {"valence_offset_eV": -0.55, "conduction_offset_eV": 3.65, "work_of_separation_J_per_m2": 0.79, "shortest_distance_across_A": 2.53, "interface_dipole_eV": 0.0, "alignment": "straddling (type I), with the lower conduction edge in MoS₂ and the higher valence edge in MoS₂"}, "standard_errors": {"valence_offset_eV": 0.17, "conduction_offset_eV": 0.17, "interface_dipole_eV": 0.17}, "definitions": {"valence_offset_eV": "The film's valence edge less the substrate's.", "conduction_offset_eV": "The film's conduction edge less the substrate's.", "work_of_separation_J_per_m2": "The energy to part the interface into two relaxed slabs, with the film still strained.", "shortest_distance_across_A": "The shortest distance between an atom of the substrate and one of the film.", "interface_dipole_eV": "How far joining raises the film's levels against the substrate's, from where a common vacuum level puts them.", "standard_errors": "Rough allowances for tied endings, a field in a slab, charge in r²SCAN's bands or a semimetal's gap on the k-mesh. They aren't statistical, and leave out the method's own error."}, "search": ["the learned potential PET-MAD, with D3's dispersion, relaxed 32 placings of 2 pairs of endings, and has a work of separation of 0.87 J/m² for this one", "MoS₂ ends, before relaxing and in one cell of its face, in S, Mo at 1.6 Å", "AlN(0001)A is made neutral by a partly filled outer plane, and ends, before relaxing and in 4 cells of its face, in Al₃, N₄ at 0.6 Å, Al₄ at 2.5 Å"], "other_endings": ["in the same DFT with AlN ending in N, Al₄ at 1.9 Å, N₄ at 2.5 Å, which ranks 0.28 J/m² behind: valence offset −3.09 eV, conduction offset +1.11 eV, dipole −0.72 eV and work of separation 0.78 J/m², with a bare ionisation energy of 8.10 eV for AlN and N–S nearest across (its joined cell's furthest atom, of N, moved 1.98 Å; less sure, for a field in a slab, next to no gap in the joined cell, states deep in a bare slab's gap, a rearranged joined cell and a rearranged bare slab)"], "bonding": "shortest distance across 2.53 Å (Al–S, the film's atom first); contacts within 1.17 times their covalent radii and 0.7 Å of both atoms' shortest: Al–S 8.6 per nm² at 2.53 Å", "structure": {"cell_A": [[6.35, 0.0, 0.0], [-3.175, 5.499, 0.0], [0.0, 0.0, 60.48]], "symbols": "S Mo S S Mo S S Mo S S Mo S S Mo S S Mo S S Mo S S Mo S S Mo S S Mo S S Mo S S Mo S S Mo S S Mo S S Mo S S Mo S Al N N N N Al Al Al Al N N N N Al Al Al Al N N N N Al Al Al Al N N N N Al Al Al Al N N N N Al Al Al Al N N N N Al Al Al Al N N N N Al Al Al Al N N N N Al Al Al Al N N N N Al Al Al", "substrate_atoms": 48, "positions_from_the_learned_potential_A": [[1.59, 0.92, 7.75], [-0.0, 1.83, 9.31], [1.59, 0.92, 10.86], [-0.0, 1.83, 13.91], [1.59, 0.92, 15.47], [-0.0, 1.83, 17.02], [1.59, 0.92, 20.11], [-0.0, 1.83, 21.67], [1.59, 0.92, 23.23], [-0.03, 1.84, 26.21], [1.56, 0.9, 27.77], [-0.03, 1.85, 29.29], [-0.0, 3.67, 7.75], [-1.59, 4.58, 9.31], [-0.0, 3.67, 10.86], [-1.59, 4.58, 13.91], [-0.0, 3.67, 15.47], [-1.59, 4.58, 17.02], [-0.0, 3.67, 20.11], [-1.59, 4.58, 21.67], [-0.0, 3.67, 23.23], [-1.62, 4.59, 26.19], [-0.05, 3.69, 27.77], [-1.62, 4.59, 29.35], [4.76, 0.92, 7.75], [3.17, 1.83, 9.31], [4.76, 0.92, 10.86], [3.17, 1.83, 13.91], [4.76, 0.92, 15.47], [3.17, 1.83, 17.02], [4.76, 0.92, 20.11], [3.17, 1.83, 21.67], [4.76, 0.92, 23.23], [3.15, 1.84, 26.21], [4.73, 0.93, 27.77], [3.14, 1.85, 29.3], [3.17, 3.67, 7.75], [1.59, 4.58, 9.31], [3.17, 3.67, 10.86], [1.59, 4.58, 13.91], [3.17, 3.67, 15.47], [1.59, 4.58, 17.02], [3.17, 3.67, 20.11], [1.59, 4.58, 21.67], [3.17, 3.67, 23.23], [1.56, 4.59, 26.21], [3.16, 3.69, 27.77], [1.56, 4.59, 29.29], [4.68, 0.91, 52.73], [3.26, 0.07, 51.88], [4.7, 2.63, 51.92], [1.54, 2.75, 51.63], [6.16, 0.09, 51.91], [-1.67, 4.6, 51.49], [3.03, 1.9, 51.16], [0.05, 1.9, 51.18], [1.55, 4.47, 51.16], [-1.65, 4.59, 49.49], [3.15, 1.84, 49.29], [-0.07, 1.83, 49.29], [1.53, 4.61, 49.29], [-0.06, 5.5, 48.79], [4.72, 2.77, 48.79], [1.54, 2.76, 48.78], [3.12, 5.5, 48.79], [3.12, 0.01, 46.89], [4.71, 2.76, 46.89], [1.53, 2.76, 46.89], [6.29, 0.01, 46.89], [-1.64, 4.59, 46.34], [3.12, 1.84, 46.34], [-0.05, 1.84, 46.34], [1.53, 4.59, 46.34], [-1.64, 4.59, 44.44], [3.12, 1.84, 44.44], [-0.05, 1.84, 44.44], [1.53, 4.59, 44.44], [3.12, 0.01, 43.9], [4.71, 2.76, 43.9], [1.53, 2.76, 43.9], [6.29, 0.01, 43.9], [3.12, 0.01, 41.99], [4.71, 2.76, 41.99], [1.53, 2.76, 41.99], [6.29, 0.01, 41.99], [-1.64, 4.59, 41.45], [3.12, 1.84, 41.45], [-0.05, 1.84, 41.45], [1.53, 4.59, 41.45], [-1.64, 4.59, 39.54], [3.12, 1.84, 39.54], [-0.05, 1.84, 39.54], [1.53, 4.59, 39.54], [3.12, 0.01, 39.0], [4.71, 2.76, 39.0], [1.53, 2.76, 39.0], [6.29, 0.01, 39.0], [3.12, 0.01, 37.09], [4.71, 2.76, 37.09], [1.53, 2.76, 37.09], [6.29, 0.01, 37.09], [-1.64, 4.59, 36.54], [3.12, 1.84, 36.53], [-0.06, 1.84, 36.53], [1.53, 4.6, 36.54], [-1.64, 4.59, 34.66], [3.12, 1.84, 34.63], [-0.05, 1.84, 34.63], [1.53, 4.58, 34.63], [-0.08, 5.49, 34.05], [4.71, 2.79, 34.05], [1.53, 2.76, 34.15], [3.15, 5.49, 34.05], [3.21, 0.06, 32.19], [4.71, 2.66, 32.19], [1.54, 2.76, 32.18], [6.21, 0.06, 32.19], [3.14, 1.83, 31.86], [-0.07, 1.83, 31.85], [1.54, 4.61, 31.85]], "relaxed_positions_A": [[1.59, 0.92, 7.75], [-0.0, 1.83, 9.31], [1.59, 0.92, 10.86], [0.0, 1.83, 13.91], [1.59, 0.92, 15.47], [0.0, 1.83, 17.02], [1.59, 0.92, 20.11], [0.0, 1.83, 21.67], [1.59, 0.92, 23.23], [-0.03, 1.84, 26.28], [1.56, 0.9, 27.82], [-0.03, 1.85, 29.36], [-0.0, 3.67, 7.75], [-1.59, 4.58, 9.31], [-0.0, 3.67, 10.86], [-1.59, 4.58, 13.91], [0.0, 3.67, 15.47], [-1.59, 4.58, 17.02], [0.0, 3.67, 20.11], [-1.59, 4.58, 21.67], [0.0, 3.67, 23.23], [-1.62, 4.59, 26.25], [-0.06, 3.69, 27.82], [-1.62, 4.59, 29.42], [4.76, 0.92, 7.75], [3.17, 1.83, 9.31], [4.76, 0.92, 10.86], [3.17, 1.83, 13.91], [4.76, 0.92, 15.47], [3.17, 1.83, 17.02], [4.76, 0.92, 20.11], [3.17, 1.83, 21.67], [4.76, 0.92, 23.23], [3.14, 1.84, 26.28], [4.73, 0.93, 27.83], [3.14, 1.85, 29.36], [3.17, 3.67, 7.75], [1.59, 4.58, 9.31], [3.17, 3.67, 10.86], [1.59, 4.58, 13.91], [3.17, 3.67, 15.47], [1.59, 4.58, 17.02], [3.17, 3.67, 20.11], [1.59, 4.58, 21.67], [3.17, 3.67, 23.23], [1.56, 4.59, 26.28], [3.17, 3.69, 27.82], [1.55, 4.59, 29.36], [4.69, 0.91, 52.73], [3.27, 0.07, 51.88], [4.71, 2.63, 51.92], [1.55, 2.75, 51.63], [6.17, 0.09, 51.91], [-1.66, 4.6, 51.5], [3.04, 1.9, 51.16], [0.06, 1.9, 51.18], [1.56, 4.47, 51.16], [-1.64, 4.59, 49.5], [3.16, 1.84, 49.3], [-0.06, 1.83, 49.3], [1.54, 4.61, 49.3], [-0.05, 5.5, 48.8], [4.73, 2.77, 48.79], [1.55, 2.76, 48.78], [3.13, 5.5, 48.79], [3.13, 0.01, 46.89], [4.72, 2.76, 46.89], [1.54, 2.76, 46.89], [6.3, 0.01, 46.89], [-1.63, 4.59, 46.35], [3.13, 1.84, 46.35], [-0.05, 1.84, 46.35], [1.54, 4.59, 46.35], [-1.63, 4.59, 44.45], [3.13, 1.84, 44.45], [-0.04, 1.84, 44.45], [1.54, 4.59, 44.45], [3.13, 0.01, 43.9], [4.72, 2.76, 43.9], [1.54, 2.76, 43.9], [6.3, 0.01, 43.9], [3.13, 0.01, 42.0], [4.72, 2.76, 42.0], [1.54, 2.76, 42.0], [6.3, 0.01, 42.0], [-1.63, 4.59, 41.45], [3.13, 1.84, 41.45], [-0.05, 1.84, 41.45], [1.54, 4.59, 41.45], [-1.63, 4.59, 39.55], [3.13, 1.84, 39.55], [-0.04, 1.84, 39.55], [1.54, 4.59, 39.55], [3.13, 0.01, 39.0], [4.72, 2.76, 39.0], [1.54, 2.76, 39.0], [6.3, 0.01, 39.0], [3.13, 0.01, 37.1], [4.72, 2.76, 37.1], [1.54, 2.76, 37.1], [6.3, 0.01, 37.1], [-1.63, 4.59, 36.54], [3.13, 1.84, 36.53], [-0.05, 1.84, 36.53], [1.54, 4.6, 36.53], [-1.63, 4.59, 34.67], [3.13, 1.84, 34.63], [-0.04, 1.84, 34.63], [1.54, 4.59, 34.63], [-0.08, 5.49, 34.05], [4.72, 2.8, 34.05], [1.54, 2.76, 34.15], [3.16, 5.49, 34.05], [3.21, 0.06, 32.19], [4.72, 2.66, 32.19], [1.54, 2.76, 32.19], [6.23, 0.05, 32.19], [3.15, 1.83, 31.89], [-0.06, 1.83, 31.89], [1.55, 4.62, 31.89]], "largest_force_eV_per_A": 0.022}, "notes_on_the_results": {"warnings": ["The slab of AlN carries a field, by which its levels are put 1.12 eV higher at the interface than in its middle. The values are less sure for that.", "Alone, the slab of AlN has states deep in its gap, as a face that isn't fully reconstructed does. Its bare levels, the dipole and the work may therefore be far from a real surface's, and so may the line-up where the crystals hardly bond.", "The joined cell has next to no gap in r²SCAN, so the offsets depend on how the states there are filled.", "Alone, the slab of MoS₂ has rearranged, moving an atom of S by 1.8 Å. Its bare levels are that slab's, and the work is measured against it."]}, "run_times": ["structure search with the learned potential PET-MAD and D3 (120 atoms): 315 s on 16 vCPUs (AMD EPYC).", "r²SCAN+rVV10 potentials and edges of a bulk crystal in our DFT code, 2 runs (4 to 6 atoms): 4 to 5 s each on 16 vCPUs (AMD EPYC, Intel Xeon).", "HSE06 band edges of a bulk crystal in our DFT code, 2 runs (4 to 6 atoms): 6 to 8 s each on 16 vCPUs (AMD EPYC, Intel Xeon).", "r²SCAN+rVV10 relaxation of a slab in our DFT code, 5 runs (48 to 120 atoms): 32 to 1,038 s each on 16 vCPUs (AMD EPYC, Intel Xeon).", "r²SCAN+rVV10 single point of a slab in our DFT code, 5 runs (48 to 120 atoms): 19 to 115 s each on 16 vCPUs (AMD EPYC)."]}